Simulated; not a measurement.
{"formula": "AuGeP", "space_group": "C2", "property": "Raman spectrum", "method": {"name": "harmonic modes at Γ, from force constants, Born charges and Raman tensors by perturbation theory in r²SCAN, with Placzek's formula for a powder's areas at 532 nm and 300 K, off resonance", "program": "The DFT code, with our own scripts for the modes, their symmetries and their areas", "known_error": "In our tests on 40 insulators, half of 110 measured Raman lines were met within 1.4%, and nine in ten within 7%; the line of largest area was the one that is measured strongest in 8 of 10 crystals (whose spectra we took from memory), and no efficiency was set against a measured one."}, "notes": ["Strongest means of largest area. Widths aren't calculated, and a narrow line may stand taller.", "Only a few kinds of bond are examined in naming a mode's motion, so it may also stretch others.", "Polar modes are given at their transverse frequencies, with only the Raman area that is scattered within about 15 cm⁻¹ of those. Their longitudinal and oblique waves scatter at other frequencies, and are left out of the lines, the total and the shares.", "Stability away from Γ wasn't calculated.", "The values leave out spin–orbit coupling."], "caution": "Some of these results are doubtful; see the notes after them.", "values": {"lines_allowed_by_symmetry": 15, "strongest_line_cm-1": 325, "strongest_line_percent_of_area": 21, "strongest_line_efficiency_1e-9_per_cm_per_sr": 13000, "total_efficiency_1e-9_per_cm_per_sr": 60000, "lines": [{"frequency_cm-1": 77, "symmetry": "A", "area_percent_of_strongest": 13, "kinetic_energy_and_motion": "Au 97%"}, {"frequency_cm-1": 100, "symmetry": "B", "area_percent_of_strongest": 2, "kinetic_energy_and_motion": "Au 63%, Ge 36%"}, {"frequency_cm-1": 116, "symmetry": "A", "area_percent_of_strongest": 38, "kinetic_energy_and_motion": "Au 87%"}, {"frequency_cm-1": 126, "symmetry": "B", "area_percent_of_strongest": 2, "kinetic_energy_and_motion": "Ge 50%, Au 45%"}, {"frequency_cm-1": 171, "symmetry": "B", "area_percent_of_strongest": 10, "kinetic_energy_and_motion": "Ge 45%, P 38%, Au 17%"}, {"frequency_cm-1": 193, "symmetry": "A", "area_percent_of_strongest": 44, "kinetic_energy_and_motion": "Ge 62%, Au 31%"}, {"frequency_cm-1": 220, "symmetry": "B", "area_percent_of_strongest": 18, "kinetic_energy_and_motion": "P 53%, Ge 25%, Au 21%"}, {"frequency_cm-1": 220, "symmetry": "A", "area_percent_of_strongest": 61, "kinetic_energy_and_motion": "Ge 87%"}, {"frequency_cm-1": 247, "symmetry": "B", "area_percent_of_strongest": 12, "kinetic_energy_and_motion": "Ge 76%, Au 20%"}, {"frequency_cm-1": 259, "symmetry": "A", "area_percent_of_strongest": 93, "kinetic_energy_and_motion": "Ge 97%"}, {"frequency_cm-1": 325, "symmetry": "A", "area_percent_of_strongest": 100, "kinetic_energy_and_motion": "P 84%"}, {"frequency_cm-1": 350, "symmetry": "B", "area_percent_of_strongest": 5, "kinetic_energy_and_motion": "P 85%"}, {"frequency_cm-1": 382, "symmetry": "A", "area_percent_of_strongest": 23, "kinetic_energy_and_motion": "P 90%; stretches Ge–P"}, {"frequency_cm-1": 385, "symmetry": "B", "area_percent_of_strongest": 2, "kinetic_energy_and_motion": "P 92%; stretches Ge–P"}, {"frequency_cm-1": 431, "symmetry": "A", "area_percent_of_strongest": 50, "kinetic_energy_and_motion": "P 99%; stretches P–P"}], "optical_modes_by_where_symmetry_allows_them": {"Raman and infrared": "8A + 7B"}, "mean_electronic_permittivity": 19.93}, "structure": {"cell": {"a": 7.347, "b": 6.091, "c": 6.162, "beta": 119.51}, "sites": [["Au", "4c", 0.2456, 0, 0.2577], ["Ge", "4c", 0.1901, 0.381, 0.0845], ["P", "4c", 0.1723, 0.1295, 0.579]], "relaxed_in": "r²SCAN", "starting_structure": "a guess, made by putting other elements into another crystal's structure, and relaxing or resizing it with learned potentials"}, "ground_state": {"method": "r²SCAN", "program": "dft", "energy_above_hull_meV_per_atom": 35, "magnetic_order": "none"}, "notes_on_the_results": {"notes": ["The line at 259 cm⁻¹ is 93% as strong as the strongest, so a small error could make them change places.", "In the vibration at 325 cm⁻¹, with the largest move of an atom taken as 0.1 Å, the first-order changes of length include +0.03 Å for P–P (2.22 Å long), +0.05 Å for Ge–P (2.36 Å long), −0.11 to +0.06 Å for Au–P (2.42 to 2.43 Å long) and −0.02 Å for Ge–Ge (2.45 Å long).", "With a least direct gap of only 0.95 eV in r²SCAN, the Raman strengths are rough, and in our test a gap of 1.2 eV gave ZnO the wrong strongest line. They grow fast as a gap narrows, so any error in the gap shows in them, and a laser of 2.33 eV that is near the real gap, or above it, gives other strengths, by resonance.", "The remaining notes are on the crystal's structure and ground state.", "The crystal lies 35 meV per atom above another structure of this formula, one from our own calculations in space group Cc.", "In r²SCAN, a gap as narrow as this crystal's is often half the real one, or less."]}, "run_times": {"this_property": ["r²SCAN DFPT Γ-point phonons, permittivity and Born charges with their ground state (6 atoms, 175 k-points, 972-point k-mesh for the density and further k-points of its own for the field's response): 2.9 min on 16 vCPUs (AMD EPYC).", "r²SCAN DFPT Raman tensors and χ⁽²⁾ with their ground state (6 atoms, 100 k-points, 1,690-point k-mesh for the density and further k-points of its own for the field's response): 8.9 min on 16 vCPUs (AMD EPYC).", "Together these used 3.2 vCPU-hours."]}}